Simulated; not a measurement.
{"formula": "ScRu3Sn2", "space_group": "P-3m1", "property": "plasma frequency and Fermi velocity", "method": {"name": "r²SCAN", "program": "The DFT code and BoltzTraP2 26.3.1", "known_error": "In our tests on 28 metals, its plasma frequencies missed the measured ones by 13% in the median and were mostly too high, most of all in the magnets Fe and FeSn, at 1.7 and 2.6 times the measured."}, "notes": ["BoltzTraP2 interpolated the bands from 846 irreducible k-points. The sums over the Fermi surface are at 300 K, without spin–orbit coupling. The plasma frequency is Drude's, unscreened. All electrons are taken to have one mean free path λ, which isn't calculated. Correlations that make electrons heavier are left out."], "structure": {"cell": {"a": 4.516, "c": 11.037}, "sites": [["Sc", "2d", "1/3", "2/3", 0.1666], ["Ru", "2c", 0, 0, 0.256], ["Ru", "2d", "1/3", "2/3", 0.4233], ["Ru", "2d", "1/3", "2/3", 0.9183], ["Sn", "1a", 0, 0, 0], ["Sn", "1b", 0, 0, 0.5], ["Sn", "2d", "1/3", "2/3", 0.6755]], "relaxed_in": "r²SCAN", "starting_structure": "a guess, made by putting other elements into another crystal's structure, and relaxing or resizing it with learned potentials"}, "values": {"plasma_frequency_eV": 3.23, "rms_fermi_velocity_1e5_m_per_s": 4.78, "resistivity_times_mean_free_path_1e-16_ohm_m2": 23.3, "lowest_plasma_frequency_eV": 2.08, "highest_plasma_frequency_eV": 3.68, "resistivity_times_mean_free_path_along_best_axis_1e-16_ohm_m2": 18.2, "resistivity_times_mean_free_path_along_worst_axis_1e-16_ohm_m2": 52.7}, "ground_state": {"method": "r²SCAN", "program": "dft", "energy_above_hull_meV_per_atom": 0, "magnetic_order": "none"}, "notes_on_the_results": {"notes": ["The plasma frequency is 3.68 eV in the ab plane and 2.08 along c, with a root mean square of 3.23. On their own k-mesh, these sums have 0.28 states per eV and atom at the Fermi level.", "The resistivity times λ is 18.2 × 10⁻¹⁶ Ω m² in the ab plane and 52.7 along c, with a harmonic mean of 23.3."]}, "run_times": {"this_property": ["r²SCAN single point with band energies (12 atoms, 243 k-points, bands at 58 k-points): 22 s on 4 vCPUs (AMD EPYC).", "r²SCAN single point with band energies, 6 runs (12 atoms, 243 k-points): from 12 s (bands at 119 k-points) to 39 s (bands at 320 k-points) on 16 vCPUs, summing to 2.3 min.", "BoltzTraP2, band interpolation and Boltzmann transport, 4 runs (12 atoms, 8 bands): from 5 s (58 irreducible k-points) to 9 s (846 irreducible k-points) on 4 vCPUs (AMD EPYC), summing to 25 s.", "Together these used 40 vCPU-minutes."]}}